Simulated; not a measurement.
{"title": "I dissolved in CoAl, between its sites and at its vacancies", "series": ["I in intermetallic compounds, at vacancies", "I in intermetallic compounds, between the sites", "Light impurities in CoAl, at Al vacancies", "Light impurities in CoAl, at Co vacancies", "Light impurities in CoAl, between the sites"], "method": "Plane-wave PAW DFT in VASP 6.6.1, in a neutral periodic cell of the ideal crystal, of fixed size, with no spin–orbit coupling. The supercells have no spin, though PBEsol tested the guest's main structures for a moment. The learned potentials PET-MAD-S 1.6 and PET-OMat-S 1.0 proposed structures and shaped the optimiser's steps, and give none of the values. r²SCAN relaxed them with quicker settings: a coarse 2×2×2 k-mesh, a smearing of 0.2 eV, a cutoff of 400 eV, and softer PAW datasets, some with fewer semicore shells. Those also gave the guest's force constants, by central differences with the host held still. Its final energies are single points at 500 eV, with the recommended or harder datasets, on a 5×5×5 mesh in the coarse mesh's density (Harris's energy), extrapolated from a smearing of 0.1 eV to none. For those each structure was given any symmetry that it had within 0.1 Å, and stretched to those datasets' lattice, which was relaxed at 800 eV. r²SCAN+rVV10, PBEsol and RPBE gave single points at those structures on the coarse mesh, stretched to each one's own lattice (for r²SCAN+rVV10 only to first order, by the pressure), and take r²SCAN's correction for the mesh and its force constants. Each relaxed its own gases and elements.", "search": "Each potential relaxed the guest from starts all over the crystal and within 2.8 Å of each vacancy, and shook the lowest forms. Forms with a neighbour of another element in the vacancy, and the guest at that neighbour's site, were also sought. r²SCAN screened the unlike low ones by single points, and relaxed the likeliest. A lower form can be missed, and the guest meets no other defect or guest. Twenty random cases were searched again, harder and from another seed but with the same potentials. They gave no lower interstitial, and one trap that was 0.04 eV lower. ", "definitions": "A solution energy is that of putting one guest atom in the crystal, in the lowest form found, and is positive where that costs energy. It's static unless it has the zero-point energies, of the guest and the gas alone. At a vacancy the guest may take the empty site or lie beside it, and the removed atom joins its own pure element (face-centred cubic Al; hexagonal close-packed Co), so those energies are lower in a crystal that is poor in that element, and the sites are not for one equilibrium. A binding energy is that gained when an interstitial guest meets a vacancy that is already there. A solubility is the guests per host atom in equilibrium with 1 bar of each named gas, for an ideal gas and guests that don't meet. Above about −2 it only says how far the guest's activity must fall for the solution to be dilute, and any compound that the guest forms with the host would cap it. Values at a temperature count the guest's own harmonic vibrations and its equivalent places, but not the host's vibrations, expansion, melting or changes of phase, which can be worth a decade or two. A relaxation volume is the defect's swelling of the crystal at a fixed shape: the rise in the cell's pressure times its volume, over the bulk modulus for an even scaling of the perfect crystal. A free crystal's can differ much where the crystal is anisotropic or its atoms shift under pressure, and a small one even in sign. The strain energy is roughly what the even swelling would release, and hasn't been taken off.", "known_errors": "We found no sound measurement for this sort of guest and host, so these values are unchecked. In tests, a still finer mesh moved solution and binding energies by up to 0.07 eV (6%) in eight cases, harder datasets at 600 eV by up to 0.04 eV (1%) in six, and a self-consistent density moved five solution energies by up to 0.03 eV (1%). Seventeen metals' vacancies were within 3% of a second program's. The fine mesh's own correction can be 0.6 eV (20 to 60%), so the other methods, which borrow it, aren't wholly independent. The cell's size wasn't tested. Relaxation volumes come from the coarse mesh, and were up to 12% off for five interstitials, and probably about 20% for copper's vacancy, though one doubtful test gave 50%.", "doubts": ["In tests with spin in another program, r²SCAN gave this crystal moments, alone or around a vacancy, which are probably an error of that functional. These runs leave them out.", "Some of these results are doubtful; see the notes after them."], "host": {"name": "CoAl", "structure": "CsCl type", "space_group": "Pm-3m (221)", "r²SCAN lattice constants, Å": [2.822, 2.822, 2.822], "r²SCAN bulk modulus, under a uniform stretch with no relaxation, GPa": 198, "supercell": "108 sites, about 12 Å or more from their images", "formation energy, eV per atom": {"r²SCAN": -0.57, "r²SCAN+rVV10": -0.56, "PBEsol": -0.63, "RPBE": -0.58}, "r²SCAN mean Bader charges, e": {"Co": -2.05, "Al": 2.05}}, "forms": {"as an interstitial": {"solution energy, eV": {"from I₂ gas": {"static": {"r²SCAN": 13.64, "r²SCAN+rVV10": 13.45, "PBEsol": 11.66, "RPBE": 12.01}, "with zero-point energies": {"r²SCAN": 13.67, "r²SCAN+rVV10": 13.48, "PBEsol": 11.69, "RPBE": 12.04}}, "from HI, leaving H₂": {"static": {"r²SCAN": 13.71, "r²SCAN+rVV10": 13.52, "PBEsol": 11.75, "RPBE": 12.05}, "with zero-point energies": {"r²SCAN": 13.74, "r²SCAN+rVV10": 13.54, "PBEsol": 11.77, "RPBE": 12.08}}}, "agreement": "r²SCAN, r²SCAN+rVV10, PBEsol and RPBE put the static solution energy from I₂ gas from 11.66 to 13.64 eV, a spread of 15% of r²SCAN's value.", "log₁₀ of the solubility in this form": {"under I₂": {"100 °C": {"r²SCAN": -188.1, "r²SCAN+rVV10": -185.5, "PBEsol": -161.6, "RPBE": -166.3}, "400 °C": {"r²SCAN": -105.8, "r²SCAN+rVV10": -104.4, "PBEsol": -91.2, "RPBE": -93.8}, "800 °C": {"r²SCAN": -67.6, "r²SCAN+rVV10": -66.7, "PBEsol": -58.4, "RPBE": -60.1}}, "under HI and H₂": {"100 °C": {"r²SCAN": -189.8, "r²SCAN+rVV10": -187.1, "PBEsol": -163.4, "RPBE": -167.5}, "400 °C": {"r²SCAN": -106.9, "r²SCAN+rVV10": -105.5, "PBEsol": -92.4, "RPBE": -94.7}, "800 °C": {"r²SCAN": -68.5, "r²SCAN+rVV10": -67.5, "PBEsol": -59.3, "RPBE": -60.8}}}, "r²SCAN's lowest form": {"form": "The guest is on a site of Al, 0.19 Å from its centre. An atom of Al (3.0 Å from the guest) stands on a site of Co. An atom of Co (2.2 Å from the guest) lies off the sites, or shares one.", "guest's nearest atoms' distances, Å": {"Co": [2.23, 2.36, 2.36, 2.42, 2.45, 2.55, 2.57, 2.86], "Al": [2.79, 2.87]}, "guest's Bader charge, e": -0.35, "guest's Bader volume, Å³": 17.6, "quanta of the guest's vibrations, meV": [21, 22, 32], "relaxation volume, Å³": 37.0, "strain energy of the fixed cell, eV": 0.7, "atoms around the guest (x y z from it, Å)": "Co -2.01 0.95 0.15; Co 1.27 -1.35 -1.45; Co 1.27 -1.37 1.44; Co 1.24 1.48 -1.47; Co 1.22 1.51 1.49; Co -1.64 -1.36 -1.40; Co -1.65 -1.42 1.36; Al 2.79 0.07 0.00; Co -1.53 1.62 -1.78; Al -0.19 -2.87 -0.01; Al -0.18 0.07 -2.96; Al -0.12 -0.02 2.97; Al -0.20 2.96 -0.08; Al -1.43 1.84 1.89"}, "other low forms": [{"static energy over that form, eV": {"r²SCAN": 0.01, "r²SCAN+rVV10": 0.0, "PBEsol": -0.13, "RPBE": -0.1}, "in r²SCAN": {"form": "The guest is on a site of Al, 0.09 Å from its centre. Site with no atom of its own within 0.7 Å: Co (2.4 Å from the guest). An atom of Al (2.7 Å from the guest) stands on a site of Co. An atom of Co (2.6 Å from the guest) lies off the sites, or shares one. An atom of Co (2.6 Å from the guest) lies off the sites, or shares one.", "guest's nearest atoms' distances, Å": {"Co": [2.44, 2.44, 2.47, 2.49, 2.5, 2.56, 2.58, 2.58], "Al": [2.73, 2.92, 2.92, 2.95, 2.98, 3.02, 3.09]}, "guest's Bader charge, e": -0.41, "guest's Bader volume, Å³": 18.3, "quanta of the guest's vibrations, meV": [19, 21, 22], "relaxation volume, Å³": 37.1, "strain energy of the fixed cell, eV": 0.7, "atoms around the guest (x y z from it, Å)": "Co 1.49 1.42 -1.32; Co 1.47 -1.44 -1.33; Co -1.40 -1.39 1.49; Co 1.41 -1.40 1.50; Co -1.42 -1.52 -1.38; Co 1.49 1.41 1.54; Co -1.39 2.10 -0.55; Co -1.41 0.77 -2.02; Al -1.51 1.57 1.65; Al -2.92 0.00 0.01; Al 0.00 -2.92 0.08; Al 2.94 0.01 0.09; Al 0.28 -0.13 -2.96; Al 0.05 -0.02 3.02; Al 0.34 3.07 0.21"}}]}, "at the Al vacancy": {"lone vacancy's formation energy, eV": {"r²SCAN": 3.24, "r²SCAN+rVV10": 3.32, "PBEsol": 3.2, "RPBE": 2.81}, "solution energy, with the making of the vacancy, eV": {"from I₂ gas": {"static": {"r²SCAN": 6.47, "r²SCAN+rVV10": 6.19, "PBEsol": 5.09, "RPBE": 5.95}, "with zero-point energies": {"r²SCAN": 6.49, "r²SCAN+rVV10": 6.22, "PBEsol": 5.12, "RPBE": 5.98}}, "from HI, leaving H₂": {"static": {"r²SCAN": 6.54, "r²SCAN+rVV10": 6.25, "PBEsol": 5.18, "RPBE": 5.99}, "with zero-point energies": {"r²SCAN": 6.57, "r²SCAN+rVV10": 6.28, "PBEsol": 5.21, "RPBE": 6.01}}}, "binding energy, eV": {"static": {"r²SCAN": 10.4, "r²SCAN+rVV10": 10.58, "PBEsol": 9.76, "RPBE": 8.87}, "with zero-point energies": {"r²SCAN": 10.41, "r²SCAN+rVV10": 10.58, "PBEsol": 9.76, "RPBE": 8.87}}, "agreement": "r²SCAN, r²SCAN+rVV10, PBEsol and RPBE put the static binding energy from 8.87 to 10.58 eV, a spread of 16% of r²SCAN's value.", "log₁₀ of the vacancies per host atom that would trap half of the guests": {"100 °C": {"r²SCAN": -138.8, "r²SCAN+rVV10": -141.1, "PBEsol": -130.3, "RPBE": -118.3}, "400 °C": {"r²SCAN": -76.2, "r²SCAN+rVV10": -77.5, "PBEsol": -71.5, "RPBE": -64.8}, "800 °C": {"r²SCAN": -47.1, "r²SCAN+rVV10": -47.9, "PBEsol": -44.2, "RPBE": -40.0}}, "in r²SCAN": {"form": "The guest is on a site of Al, 0.0 Å from its centre.", "guest's nearest atoms' distances, Å": {"Co": [2.45, 2.45, 2.45, 2.45, 2.45, 2.45, 2.45, 2.45], "Al": [2.93, 2.93, 2.93, 2.93, 2.93, 2.93]}, "guest's Bader charge, e": -0.4, "guest's Bader volume, Å³": 17.6, "quanta of the guest's vibrations, meV": [24, 24, 24], "relaxation volume, Å³": 9.7, "strain energy of the fixed cell, eV": 0.05, "atoms around the guest (x y z from it, Å)": "Co 1.41 -1.41 -1.41; Co -1.41 1.41 -1.41; Co 1.41 1.41 1.41; Co -1.41 -1.41 -1.41; Co 1.41 -1.41 1.41; Co -1.41 1.41 1.41; Co -1.41 -1.41 1.41; Co 1.41 1.41 -1.41; Al 0.00 -2.93 0.00; Al 0.00 0.00 2.93; Al -2.93 0.00 0.00; Al 0.00 0.00 -2.93; Al 2.93 0.00 0.00; Al 0.00 2.93 0.00"}}, "at the Co vacancy": {"lone vacancy's formation energy, eV": {"r²SCAN": 1.02, "r²SCAN+rVV10": 1.07, "PBEsol": 1.1, "RPBE": 0.94}, "solution energy, with the making of the vacancy, eV": {"from I₂ gas": {"static": {"r²SCAN": 8.11, "r²SCAN+rVV10": 7.86, "PBEsol": 6.92, "RPBE": 7.37}, "with zero-point energies": {"r²SCAN": 8.13, "r²SCAN+rVV10": 7.89, "PBEsol": 6.95, "RPBE": 7.4}}, "from HI, leaving H₂": {"static": {"r²SCAN": 8.19, "r²SCAN+rVV10": 7.93, "PBEsol": 7.01, "RPBE": 7.41}, "with zero-point energies": {"r²SCAN": 8.21, "r²SCAN+rVV10": 7.95, "PBEsol": 7.03, "RPBE": 7.44}}}, "binding energy, eV": {"static": {"r²SCAN": 6.55, "r²SCAN+rVV10": 6.66, "PBEsol": 5.84, "RPBE": 5.58}, "with zero-point energies": {"r²SCAN": 6.56, "r²SCAN+rVV10": 6.66, "PBEsol": 5.84, "RPBE": 5.58}}, "agreement": "r²SCAN, r²SCAN+rVV10, PBEsol and RPBE put the static binding energy from 5.58 to 6.66 eV, a spread of 16% of r²SCAN's value.", "log₁₀ of the vacancies per host atom that would trap half of the guests": {"100 °C": {"r²SCAN": -86.9, "r²SCAN+rVV10": -88.3, "PBEsol": -77.4, "RPBE": -74.0}, "400 °C": {"r²SCAN": -47.5, "r²SCAN+rVV10": -48.2, "PBEsol": -42.3, "RPBE": -40.3}, "800 °C": {"r²SCAN": -29.2, "r²SCAN+rVV10": -29.7, "PBEsol": -26.0, "RPBE": -24.7}}, "in r²SCAN": {"form": "The guest is on a site of Co, 0.0 Å from its centre.", "guest's nearest atoms' distances, Å": {"Al": [2.65, 2.65, 2.65, 2.65, 2.65, 2.65, 2.65, 2.65], "Co": [2.83, 2.83, 2.83, 2.83, 2.83, 2.83]}, "guest's Bader charge, e": -1.33, "guest's Bader volume, Å³": 22.8, "quanta of the guest's vibrations, meV": [21, 21, 21], "relaxation volume, Å³": 19.5, "strain energy of the fixed cell, eV": 0.19, "atoms around the guest (x y z from it, Å)": "Al -1.53 1.53 1.53; Al 1.53 -1.53 1.53; Al -1.53 -1.53 -1.53; Al -1.53 -1.53 1.53; Al 1.53 1.53 -1.53; Al 1.53 1.53 1.53; Al -1.53 1.53 -1.53; Al 1.53 -1.53 -1.53; Co 0.00 0.00 2.83; Co -2.83 0.00 0.00; Co 0.00 -2.83 0.00; Co 0.00 2.83 0.00; Co 0.00 0.00 -2.83; Co 2.83 0.00 0.00"}}}, "notes_on_the_results": {"doubts": ["The fixed cell holds 0.70 eV of strain with the lowest interstitial, and in a larger one its energy would probably be lower by half of that or more."]}, "run_times": ["a perfect crystal, relaxed in r²SCAN in VASP, 4 runs (1 to 2 atoms): 50 to 189 s each on 32 vCPUs (AMD EPYC, Intel Xeon).", "a perfect crystal, relaxed in PBEsol in VASP, 3 runs (1 to 2 atoms): 21 to 140 s each on 32 vCPUs (AMD EPYC).", "a perfect crystal, relaxed in RPBE in VASP, 3 runs (1 to 2 atoms): 27 to 172 s each on 32 vCPUs (AMD EPYC).", "a perfect crystal, relaxed in r²SCAN+rVV10 in VASP, 3 runs (1 to 2 atoms): 52 to 237 s each on 32 vCPUs (AMD EPYC).", "a reference gas, relaxed in r²SCAN in VASP, with its vibrations, 3 runs (2 atoms): 191 to 381 s each on 16 vCPUs (AMD EPYC, Intel Xeon).", "a reference gas, relaxed in PBEsol in VASP, with its vibrations, 3 runs (2 atoms): 65 to 195 s each on 16 vCPUs (AMD EPYC).", "a reference gas, relaxed in RPBE in VASP, with its vibrations, 3 runs (2 atoms): 65 to 102 s each on 16 vCPUs (AMD EPYC).", "a reference gas, relaxed in r²SCAN+rVV10 in VASP, with its vibrations, 3 runs (2 atoms): 435 to 550 s each on 16 vCPUs (AMD EPYC, Intel Xeon).", "single points in r²SCAN and r²SCAN+rVV10 in VASP, with Bader charges by critic2, and r²SCAN's levels on the fine mesh, 13 runs (107 to 109 atoms): 1,360 to 8,539 s each on 32 vCPUs (AMD EPYC, Intel Xeon).", "a PBEsol single point in VASP, on the coarse mesh, 13 runs (107 to 109 atoms): 536 to 901 s each on 16 vCPUs (AMD EPYC, Intel Xeon).", "a RPBE single point in VASP, on the coarse mesh, 13 runs (107 to 109 atoms): 557 to 896 s each on 16 vCPUs (AMD EPYC, Intel Xeon).", "a search for forms and paths with the learned potential PET-MAD-S 1.6, which only proposes structures (109 atoms): 1,505 s on 8 vCPUs (Intel Xeon).", "a search for forms and paths with the learned potential PET-OMat-S 1.0, which only proposes structures (109 atoms): 1,606 s on 8 vCPUs (AMD EPYC).", "the choice of the next runs, with any further paths from the learned potential PET-MAD-S 1.6, 12 runs: 5 to 421 s each on 4 vCPUs (AMD EPYC, Intel Xeon).", "a r²SCAN single point in VASP, to screen a proposed structure, 66 runs (107 to 109 atoms): 710 to 3,909 s each on 16 vCPUs (AMD EPYC, Intel Xeon).", "a r²SCAN relaxation in VASP, with the guest's force constants, 9 runs (108 to 109 atoms): 1,655 to 2,686 s each on 32 vCPUs (AMD EPYC, Intel Xeon).", "a r²SCAN search for a saddle in VASP, with the guest's force constants and a descent to its ends, 11 runs (109 atoms): 2,328 to 19,385 s each on 32 vCPUs (AMD EPYC, Intel Xeon).", "a r²SCAN search for a saddle in VASP, from an elastic band, with the guest's force constants and a descent to its ends (109 atoms): 20,994 s on 32 vCPUs (AMD EPYC).", "PBEsol single points in VASP, with and without spin, 4 runs (108 to 109 atoms): 2,064 to 2,842 s each on 16 vCPUs (AMD EPYC).", "a search for single sites' forms with the learned potential PET-MAD-S 1.6, which only proposes structures, 2 runs (107 atoms): 185 to 326 s each on 4 vCPUs (AMD EPYC).", "a search for single sites' forms with the learned potential PET-OMat-S 1.0, which only proposes structures, 2 runs (107 atoms): 152 to 244 s each on 4 vCPUs (AMD EPYC).", "a r²SCAN relaxation in VASP, 3 runs (107 atoms): 760 to 1,330 s each on 32 vCPUs (AMD EPYC).", "a search for the guest's forms at a vacancy with the learned potential PET-MAD-S 1.6, which only proposes structures, 4 runs (108 atoms): 134 to 276 s each on 8 vCPUs (AMD EPYC, Intel Xeon).", "a search for the guest's forms at a vacancy with the learned potential PET-OMat-S 1.0, which only proposes structures, 2 runs (108 atoms): 114 to 145 s each on 8 vCPUs (AMD EPYC)."]}